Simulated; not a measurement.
{"formula": "FrHfCl14", "space_group": "P1", "property": "plasma frequency and Fermi velocity", "method": {"name": "r²SCAN+rVV10", "program": "The DFT code and BoltzTraP2 26.3.1", "known_error": "In our tests on 28 metals, its plasma frequencies missed the measured ones by 13% in the median and were mostly too high, most of all in the magnets Fe and FeSn, at 1.7 and 2.6 times the measured."}, "notes": ["BoltzTraP2 interpolated the bands from 606 irreducible k-points. The sums over the Fermi surface are at 300 K, without spin–orbit coupling. The plasma frequency is Drude's, unscreened. All electrons are taken to have one mean free path λ, which isn't calculated. Correlations that make electrons heavier are left out.", "These are the figures of the magnetic order that is given, and can change much with that order.", "The remaining notes are on the crystal's structure and ground state.", "Nearly all the compounds of Fr from which the hull is built are copies of like elements' compounds, so a missing competing phase is likelier than usual.", "Without a U, r²SCAN+rVV10 can turn an insulating oxide or halide with moments into a metal.", "r²SCAN+rVV10 can give a metal moments that are too large, or that the real one lacks, and can choose the wrong order."], "caution": "The crystal's structure or ground state is in some doubt; see the notes after the results.", "structure": {"cell": {"a": 9.145, "b": 8.503, "c": 8.325, "alpha": 96.69, "beta": 116.22, "gamma": 115.98}, "sites": [["Fr", "1a", 0, 0, 0], ["Hf", "1a", 0.3733, 0.7709, 1.0082], ["Cl", "1a", 0.0921, 0.5026, 0.3103], ["Cl", "1a", 0.2535, 0.4447, 0.9785], ["Cl", "1a", 0.2359, 1.197, 0.7015], ["Cl", "1a", 0.2625, 0.8053, 0.2294], ["Cl", "1a", 0.5393, 0.3564, 0.3654], ["Cl", "1a", 0.4966, 0.759, 0.808], ["Cl", "1a", 0.5013, 0.1106, 0.066], ["Cl", "1a", 0.5323, 0.52, 0.5547], ["Cl", "1a", 0.7536, 0.2653, 0.8271], ["Cl", "1a", 0.6909, 0.8711, 0.3033], ["Cl", "1a", 0.7323, 1.1072, 0.6069], ["Cl", "1a", 0.9516, 0.2683, 0.3531], ["Cl", "1a", 1.0648, 0.6893, 0.7402], ["Cl", "1a", 1.2382, 1.0249, 0.516]], "relaxed_in": "r²SCAN+rVV10", "starting_structure": "a guess, made by putting other elements into another crystal's structure, with its cell estimated from like compounds, by learned potentials and a fit to DFT's volumes"}, "values": {"plasma_frequency_eV": 0.41, "rms_fermi_velocity_1e5_m_per_s": 0.66, "resistivity_times_mean_free_path_1e-16_ohm_m2": 229, "lowest_plasma_frequency_eV": 0.21, "highest_plasma_frequency_eV": 0.62, "resistivity_times_mean_free_path_along_best_axis_1e-16_ohm_m2": 115, "resistivity_times_mean_free_path_along_worst_axis_1e-16_ohm_m2": 605, "spin_polarisation_of_current_percent": -97}, "ground_state": {"method": "r²SCAN+rVV10", "program": "dft", "energy_above_hull_meV_per_atom": 81, "magnetic_order": "ferromagnetic"}, "notes_on_the_results": {"notes": ["The plasma frequency is 0.62 eV at 3° from [101], 0.27 at 11° from [10−1] and 0.21 at 10° from the normal to the ac plane, with a root mean square of 0.41.", "The resistivity times λ is 115 × 10⁻¹⁶ Ω m² at 6° from [101], 363 at 10° from [10−1] and 605 at 11° from the normal to the ac plane, with a harmonic mean of 229.", "The mean plasma frequency is 0.05 eV for the majority spin and 0.41 eV for the minority spin, which add in squares. In these sums the two spins have 0.02 and 0.42 states per eV and atom, with root-mean-square velocities of 0.35 and 0.68 × 10⁵ m/s. With one relaxation time, the current's spin polarisation is 97%, in favour of the minority spin.", "The remaining notes are on the crystal's structure and ground state.", "The crystal's relaxation moved far from the starting structure.", "The crystal's strongest bonds, judged by their lengths, formed layers before its relaxation, and now form a three-dimensional network.", "The ground state's Fermi level lies about 0.2 eV below a gap of about 2.7 eV, with 1 hole between them for every 16 atoms."]}, "run_times": {"this_property": ["r²SCAN+rVV10 single point with band energies, 6 runs (16 atoms, 6×6×6 k-mesh, spin-polarised): from 6.8 min (bands at 92 k-points) to 15 min (bands at 320 k-points) on 16 vCPUs (Intel Xeon), summing to 61 min.", "BoltzTraP2, band interpolation and Boltzmann transport, 3 runs (16 atoms, 13 bands): from 3 s (92 irreducible k-points) to 5 s (606 irreducible k-points) on 4 vCPUs (Intel Xeon), summing to 11 s.", "Together these used 16 vCPU-hours."]}}